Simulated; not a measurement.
{"formula": "YScCu", "space_group": "Pnma", "property": "plasma frequency and Fermi velocity", "method": {"name": "r²SCAN", "program": "The DFT code and BoltzTraP2 26.3.1", "known_error": "In our tests on 28 metals, its plasma frequencies missed the measured ones by 13% in the median and were mostly too high, most of all in the magnets Fe and FeSn, at 1.7 and 2.6 times the measured."}, "notes": ["BoltzTraP2 interpolated the bands from 2358 irreducible k-points. The sums over the Fermi surface are at 300 K, without spin–orbit coupling. The plasma frequency is Drude's, unscreened. All electrons are taken to have one mean free path λ, which isn't calculated. Correlations that make electrons heavier are left out."], "caution": "The crystal's structure or ground state is in some doubt; see the notes after the results.", "values": {"plasma_frequency_eV": 1.91, "rms_fermi_velocity_1e5_m_per_s": 2.24, "resistivity_times_mean_free_path_1e-16_ohm_m2": 33.1, "lowest_plasma_frequency_eV": 1.45, "highest_plasma_frequency_eV": 2.55, "resistivity_times_mean_free_path_along_best_axis_1e-16_ohm_m2": 19.3, "resistivity_times_mean_free_path_along_worst_axis_1e-16_ohm_m2": 60.1}, "structure": {"cell": {"a": 6.907, "b": 4.733, "c": 8.175}, "sites": [["Y", "4c", 0.0285, 0.25, 0.1732], ["Sc", "4c", 0.1347, 0.25, 0.5812], ["Cu", "4c", 0.2602, 0.25, 0.895]], "relaxed_in": "r²SCAN", "starting_structure": "a guess, made by putting other elements into another crystal's structure, and relaxing or resizing it with learned potentials"}, "ground_state": {"method": "r²SCAN", "program": "dft", "energy_above_hull_meV_per_atom": 0, "magnetic_order": "none"}, "notes_on_the_results": {"notes": ["The plasma frequency is 2.55 eV along a, 1.55 along b and 1.45 along c, with a root mean square of 1.91. On their own k-mesh, these sums have 0.62 states per eV and atom at the Fermi level.", "The resistivity times λ is 19.3 × 10⁻¹⁶ Ω m² along a, 45.3 along b and 60.1 along c, with a harmonic mean of 33.1.", "The remaining notes are on the crystal's structure and ground state.", "Learned potentials relaxed some other structures of this formula and put them higher, and DFT didn't calculate them, so one may still be lower."]}, "run_times": {"this_property": ["r²SCAN single point with band energies, 11 runs (12 atoms, 168 k-points): from 11 s (bands at 60 k-points) to 40 s (bands at 935 k-points) on 16 vCPUs (AMD EPYC), summing to 5.0 min.", "BoltzTraP2, band interpolation and Boltzmann transport, 5 runs (12 atoms, 10 bands): from 3 s (60 irreducible k-points) to 35 s (2,358 irreducible k-points) on 4 vCPUs (AMD EPYC), summing to 54 s.", "Together these used 84 vCPU-minutes."]}}